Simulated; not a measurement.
{"material": "Cmcm CaPtO₃(010) on R3m MoS₂(0001)", "family": "junctions of semiconductors and insulators", "design": {"substrate": "MoS2 R3m", "film": "CaPtO3", "fit": 1}, "method": "One abrupt interface between two stoichiometric slabs in vacuum, at 0 K, with the film strained to the substrate. Indices are on the axes of each space group's standard setting. Each crystal was relaxed beforehand in r²SCAN+rVV10 in VASP. The learned potential PET-MAD ranked its faces and endings, and with D3 chose the arrangement, and but for magnetic metals and some other magnets set the film's thinning and inner displacements and each slab's far face, which DFT holds as they are. r²SCAN+rVV10 in our DFT code (PAW, 480 eV, dipole correction) relaxed up to 6 Å on each side of the interface, and the same atoms of each slab alone, for up to three pairs of endings. The values are those of the pair with the highest work of separation less the cost of its two cuts, which is the potential's less what the bare slabs gain in DFT. Band edges are those of the unstrained bulk crystals in HSE06, plus any spin–orbit shift from r²SCAN in VASP, lined up by the atoms' potentials in each slab's middle, and followed to the interface along any field there.", "check_against_measurements": {"summary": "The valence offsets were compared with published measurements on 103 pairs, whatever face was measured, and the conduction offsets on 40, many of them derived from measured gaps. They were 0.91 and 0.93 eV off (root mean square). Half of the valence offsets were within 0.38 eV, but 19 missed by over 1 eV, and the worst by 3.9 eV. Sorted afterwards, those with a face that is said to be made neutral by a partly filled plane, or with a warning of a field, did no better than predicting no change, and those with a gap of over 6 eV were about 1.2 eV off. The work and the dipole are unchecked. About a fifth of the library was added after this comparison: most of its magnets, ordered alloys and semimetals, every crystal of over 24 atoms, and those with Pr, Nd or a noble gas.", "properties": {"valence offset": {"bar": "missed, with a mean error in a change of 0.92 eV, against a bar of 0.35 and 1.76 for predicting no change", "least_change_taken_as_resolved": "0.95 eV"}, "conduction offset": {"bar": "missed, with a mean error in a change of 0.70 eV, against a bar of 0.35 and 1.42 for predicting no change", "least_change_taken_as_resolved": "0.95 eV"}}}, "known_limit": "Our DFT code often warns that a k-mesh, which is shifted off Γ, lacks the crystal's symmetry. For 107 bulk crystals with that warning, the HSE06 gaps were within 0.1 eV of VASP's. Its effect on the slabs is untested.", "warnings": ["Nothing tests how far the two crystals would react in time, or whether this interface could be grown. Other faces, endings or oxygen contents can give very different values."], "caution": "Some of these results are doubtful; see the notes after them.", "substrate": {"formula": "MoS2", "space_group": "R3m", "lattice_lengths_A": [3.178, 3.178, 18.608], "face": "(0001)", "cells_in_the_ending": 1, "outer_planes_before_relaxing": "S, Mo at 1.6 Å", "on_the_relaxed_bare_face": "each element's outermost atom lies at a depth of 0.0 Å for S and 1.6 Å for Mo", "hse06_gap_eV": 1.41, "r2scan_rvv10_gap_without_spin_orbit_coupling_eV": 1.02, "spin_orbit_coupling_included": true, "bare_ionisation_energy_eV": 5.74, "bare_electron_affinity_eV": 4.33}, "film": {"formula": "CaPtO3", "space_group": "Cmcm", "lattice_lengths_A": [3.142, 9.849, 7.357], "face": "(010)", "cells_in_the_ending": 1, "outer_planes_before_relaxing": "Ca, O₂ at 1.2 Å, O at 1.7 Å, Pt₂ at 2.5 Å (the cut goes through a plane of Ca₂, and leaves it partly filled, with Ca)", "on_the_relaxed_bare_face": "each element's outermost atom lies at a depth of 0.0 Å for Ca, 0.8 Å for O and 2.1 Å for Pt", "note": "The lattice lengths are the unstrained crystal's, and the bare levels the strained film's.", "hse06_gap_eV": 3.11, "r2scan_rvv10_gap_without_spin_orbit_coupling_eV": 1.64, "spin_orbit_coupling_included": true, "bare_ionisation_energy_eV": 2.78, "bare_electron_affinity_eV": -0.33}, "fit": "3 cells of CaPtO₃(010) on 8 of MoS₂(0001), with [100] along [1-210], in 70.0 Å² and 246 atoms; the film is strained by +1.1% and −0.2% in the plane and −0.3% along its normal", "values": {"valence_offset_eV": 0.08, "conduction_offset_eV": 1.78, "work_of_separation_J_per_m2": 0.71, "shortest_distance_across_A": 2.81, "interface_dipole_eV": -2.88, "alignment": "between types I and II, as the two valence edges are nearly level"}, "standard_errors": {}, "definitions": {"valence_offset_eV": "The film's valence edge less the substrate's.", "conduction_offset_eV": "The film's conduction edge less the substrate's.", "work_of_separation_J_per_m2": "The energy to part the interface into two relaxed slabs, with the film still strained.", "shortest_distance_across_A": "The shortest distance between an atom of the substrate and one of the film.", "interface_dipole_eV": "How far joining raises the film's levels against the substrate's, from where a common vacuum level puts them."}, "search": ["the learned potential PET-MAD, with D3's dispersion, relaxed 32 placings of 3 pairs of endings, and has a work of separation of 1.01 J/m² for this one", "MoS₂ ends, before relaxing and in one cell of its face, in S, Mo at 1.6 Å", "CaPtO₃ ends, before relaxing and in one cell of its face, in Ca, O₂ at 1.2 Å, O at 1.7 Å, Pt₂ at 2.5 Å (the cut goes through a plane of Ca₂, and leaves it partly filled, with Ca)"], "other_endings": ["in the same DFT with CaPtO₃ ending in Ca, O₂ at 1.2 Å, O at 1.6 Å, Pt₂ at 2.5 Å (the cut goes through a plane of Ca₂, and leaves it partly filled, with Ca), which ranks 0.13 J/m² behind: valence offset −0.34 eV, conduction offset +1.36 eV, dipole −2.38 eV and work of separation 0.71 J/m², with a bare ionisation energy of 3.69 eV for CaPtO₃ and Ca–S nearest across (its joined cell's furthest atom, of Ca, moved 0.56 Å; less sure, for a field in a slab, next to no gap in the joined cell and states deep in a bare slab's gap)", "in the same DFT with CaPtO₃ ending in O, Pt at 1.3 Å, O at 2.1 Å, O at 2.5 Å (the cut goes through a plane of O₂, and leaves it partly filled, with O), which ranks 0.57 J/m² behind: valence offset −2.13 eV, conduction offset −0.43 eV, dipole +1.10 eV and work of separation 0.22 J/m², with a bare ionisation energy of 8.97 eV for CaPtO₃ and O–S nearest across (its joined cell's furthest atom, of O, moved 0.33 Å; less sure, for states deep in a bare slab's gap)"], "bonding": "shortest distance across 2.81 Å (Ca–S, the film's atom first); contacts within 1.17 times their covalent radii and 0.7 Å of both atoms' shortest: Ca–S 10.0 per nm² at 2.81–3.20 Å", "structure": {"cell_A": [[3.178, 0.0, 0.0], [0.0, 22.015, 0.0], [0.0, 0.0, 61.44]], "symbols": "S Mo S S Mo S S Mo S S Mo S S Mo S S Mo S S Mo S S Mo S S Mo S S Mo S S Mo S S Mo S S Mo S S Mo S S Mo S S Mo S S Mo S S Mo S S Mo S S Mo S S Mo S S Mo S S Mo S S Mo S S Mo S S Mo S S Mo S S Mo S S Mo S S Mo S S Mo S S Mo S Ca O O O Pt Pt O O O Ca Ca O O O Pt Pt O O O Ca Ca O O O Pt Pt O O O Ca Ca O O O Pt Pt O O O Ca Ca O O O Pt Pt O O O Ca Ca O O O Pt Pt O O O Ca Ca O O O Pt Pt O O O Ca Ca O O O Pt Pt O O O Ca Ca O O O Pt Pt O O O Ca Ca O O O Pt Pt O O O Ca Ca O O O Pt Pt O O O Ca Ca O O O Pt Pt O O O Ca Ca O O O Pt Pt O O O Ca Ca O O O Pt Pt O O O Ca Ca O O O Pt Pt O O O Ca", "substrate_atoms": 96, "positions_from_the_learned_potential_A": [[1.59, 0.93, 6.7], [1.59, 2.76, 8.25], [1.59, 0.93, 9.81], [3.18, 0.0, 12.84], [3.18, 1.83, 14.39], [0.0, 0.0, 15.95], [-0.0, 1.83, 19.04], [1.59, 0.92, 20.6], [0.0, 1.83, 22.15], [1.57, 0.92, 25.2], [1.55, 2.72, 26.78], [1.57, 0.85, 28.31], [3.18, 3.68, 6.7], [3.18, 5.51, 8.25], [3.18, 3.68, 9.81], [1.59, 2.75, 12.84], [1.59, 4.59, 14.39], [1.59, 2.75, 15.95], [1.59, 4.59, 19.04], [3.18, 3.67, 20.6], [1.59, 4.59, 22.15], [3.14, 3.66, 25.24], [3.14, 5.5, 26.81], [3.13, 3.65, 28.35], [1.59, 6.43, 6.7], [1.59, 8.26, 8.25], [1.59, 6.43, 9.81], [3.18, 5.5, 12.84], [3.18, 7.34, 14.39], [0.0, 5.5, 15.95], [-0.0, 7.34, 19.04], [1.59, 6.42, 20.6], [0.0, 7.34, 22.15], [1.55, 6.39, 25.24], [1.55, 8.21, 26.79], [1.55, 6.4, 28.37], [3.18, 9.18, 6.7], [3.18, 11.02, 8.25], [3.18, 9.18, 9.81], [1.59, 8.26, 12.84], [1.59, 10.09, 14.39], [1.59, 8.26, 15.95], [1.59, 10.09, 19.04], [3.18, 9.17, 20.6], [1.59, 10.09, 22.15], [3.14, 9.13, 25.22], [3.16, 10.99, 26.75], [3.13, 9.16, 28.32], [1.59, 11.93, 6.7], [1.59, 13.77, 8.25], [1.59, 11.93, 9.81], [3.18, 11.01, 12.84], [3.18, 12.84, 14.39], [0.0, 11.01, 15.95], [-0.0, 12.84, 19.04], [1.59, 11.92, 20.6], [0.0, 12.84, 22.15], [1.58, 11.89, 25.18], [1.59, 13.74, 26.72], [1.58, 11.93, 28.3], [3.18, 14.69, 6.7], [3.18, 16.52, 8.25], [3.18, 14.69, 9.81], [1.59, 13.76, 12.84], [1.59, 15.59, 14.39], [1.59, 13.76, 15.95], [1.59, 15.59, 19.04], [3.18, 14.68, 20.6], [1.59, 15.59, 22.15], [0.0, 14.62, 25.13], [0.02, 16.47, 26.65], [0.01, 14.68, 28.26], [1.59, 17.44, 6.7], [1.59, 19.27, 8.25], [1.59, 17.44, 9.81], [3.18, 16.51, 12.84], [3.18, 18.35, 14.39], [0.0, 16.51, 15.95], [-0.0, 18.35, 19.04], [1.59, 17.43, 20.6], [0.0, 18.35, 22.15], [1.61, 17.41, 25.1], [1.59, 19.27, 26.66], [1.63, 17.41, 28.15], [3.18, 20.19, 6.7], [3.18, 0.01, 8.25], [3.18, 20.19, 9.81], [1.59, 19.26, 12.84], [1.59, 21.1, 14.39], [1.59, 19.26, 15.95], [1.59, 21.1, 19.04], [3.18, 20.18, 20.6], [1.59, 21.1, 22.15], [3.18, 20.2, 25.12], [3.17, 21.98, 26.74], [3.18, 20.13, 28.25], [1.26, 13.65, 54.74], [1.27, 8.42, 53.91], [1.27, 11.54, 53.91], [2.85, 13.65, 53.38], [2.86, 11.77, 52.64], [2.86, 15.53, 52.64], [2.86, 9.98, 51.83], [1.27, 15.19, 51.37], [1.27, 12.1, 51.37], [2.86, 13.65, 50.21], [1.27, 9.98, 50.17], [2.86, 8.46, 49.0], [2.86, 11.49, 49.0], [1.27, 13.65, 48.55], [1.27, 11.81, 47.73], [1.27, 15.48, 47.73], [1.27, 9.98, 46.91], [2.86, 15.16, 46.47], [2.86, 12.13, 46.47], [1.27, 13.65, 45.29], [2.86, 9.98, 45.27], [1.27, 8.46, 44.09], [1.27, 11.49, 44.09], [2.86, 13.65, 43.64], [2.86, 11.81, 42.83], [2.86, 15.48, 42.82], [2.86, 9.98, 42.01], [1.27, 15.16, 41.56], [1.27, 12.13, 41.56], [2.86, 13.65, 40.38], [1.27, 9.98, 40.36], [2.86, 8.46, 39.18], [2.86, 11.49, 39.18], [1.27, 13.65, 38.74], [1.27, 11.81, 37.92], [1.27, 15.48, 37.92], [1.27, 9.98, 37.1], [2.86, 15.16, 36.65], [2.86, 12.13, 36.65], [1.26, 13.64, 35.47], [2.86, 9.97, 35.42], [1.3, 8.45, 34.28], [1.28, 11.5, 34.29], [2.85, 13.63, 33.83], [2.87, 11.84, 33.01], [2.82, 15.43, 33.04], [2.91, 9.98, 32.25], [1.23, 15.18, 31.8], [1.28, 12.11, 31.78], [1.33, 10.01, 30.8], [1.26, 6.31, 54.74], [1.27, 1.08, 53.91], [1.27, 4.2, 53.91], [2.85, 6.31, 53.38], [2.86, 4.43, 52.64], [2.86, 8.19, 52.64], [2.86, 2.64, 51.83], [1.27, 7.86, 51.37], [1.27, 4.76, 51.37], [2.86, 6.31, 50.21], [1.27, 2.64, 50.17], [2.86, 1.13, 49.0], [2.86, 4.16, 49.0], [1.27, 6.31, 48.55], [1.27, 4.48, 47.73], [1.27, 8.14, 47.73], [1.27, 2.64, 46.91], [2.86, 7.82, 46.47], [2.86, 4.8, 46.47], [1.27, 6.31, 45.29], [2.86, 2.64, 45.27], [1.27, 1.13, 44.09], [1.27, 4.16, 44.09], [2.86, 6.31, 43.64], [2.86, 4.48, 42.83], [2.86, 8.14, 42.82], [2.86, 2.64, 42.01], [1.27, 7.82, 41.56], [1.27, 4.8, 41.56], [2.86, 6.31, 40.38], [1.27, 2.64, 40.36], [2.86, 1.13, 39.18], [2.86, 4.16, 39.18], [1.27, 6.31, 38.74], [1.27, 4.48, 37.92], [1.27, 8.14, 37.92], [1.27, 2.64, 37.1], [2.86, 7.82, 36.65], [2.86, 4.8, 36.65], [1.29, 6.31, 35.43], [2.86, 2.65, 35.42], [1.28, 1.13, 34.28], [1.3, 4.17, 34.27], [2.88, 6.31, 33.79], [2.89, 4.51, 32.98], [2.89, 8.11, 32.99], [2.91, 2.64, 32.23], [1.3, 7.88, 31.75], [1.3, 4.76, 31.74], [1.33, 2.63, 30.77], [1.26, 20.99, 54.74], [1.27, 15.76, 53.91], [1.27, 18.87, 53.91], [2.85, 20.99, 53.38], [2.86, 19.1, 52.64], [2.86, 0.86, 52.64], [2.86, 17.32, 51.83], [1.27, 0.52, 51.37], [1.27, 19.44, 51.37], [2.86, 20.99, 50.21], [1.27, 17.32, 50.17], [2.86, 15.8, 49.0], [2.86, 18.83, 49.0], [1.27, 20.99, 48.55], [1.27, 19.15, 47.73], [1.27, 0.81, 47.73], [1.27, 17.32, 46.91], [2.86, 0.49, 46.47], [2.86, 19.47, 46.47], [1.27, 20.99, 45.29], [2.86, 17.32, 45.27], [1.27, 15.8, 44.09], [1.27, 18.83, 44.09], [2.86, 20.99, 43.64], [2.86, 19.15, 42.83], [2.86, 0.81, 42.82], [2.86, 17.32, 42.01], [1.27, 0.49, 41.56], [1.27, 19.47, 41.56], [2.86, 20.99, 40.38], [1.27, 17.32, 40.36], [2.86, 15.8, 39.18], [2.86, 18.83, 39.18], [1.27, 20.99, 38.74], [1.27, 19.15, 37.92], [1.27, 0.81, 37.92], [1.27, 17.32, 37.1], [2.86, 0.49, 36.65], [2.86, 19.47, 36.65], [1.26, 21.0, 35.46], [2.85, 17.32, 35.44], [1.24, 15.78, 34.32], [1.24, 18.86, 34.31], [2.85, 21.01, 33.81], [2.82, 19.2, 33.03], [2.87, 0.79, 32.99], [2.75, 17.31, 32.33], [1.28, 0.53, 31.76], [1.24, 19.44, 31.79], [1.16, 17.3, 30.91]], "relaxed_positions_A": [[1.59, 0.93, 6.7], [1.59, 2.76, 8.25], [1.59, 0.93, 9.81], [3.18, 0.0, 12.84], [3.18, 1.83, 14.39], [0.0, 0.0, 15.95], [0.0, 1.83, 19.04], [1.59, 0.92, 20.6], [0.0, 1.83, 22.15], [1.57, 0.93, 25.22], [1.55, 2.72, 26.8], [1.57, 0.86, 28.33], [3.18, 3.68, 6.7], [3.18, 5.51, 8.25], [3.18, 3.68, 9.81], [1.59, 2.75, 12.84], [1.59, 4.59, 14.39], [1.59, 2.75, 15.95], [1.59, 4.59, 19.04], [3.18, 3.67, 20.6], [1.59, 4.59, 22.15], [3.13, 3.67, 25.27], [3.13, 5.51, 26.84], [3.12, 3.64, 28.37], [1.59, 6.43, 6.7], [1.59, 8.26, 8.25], [1.59, 6.43, 9.81], [3.18, 5.5, 12.84], [3.18, 7.34, 14.39], [0.0, 5.5, 15.95], [0.0, 7.34, 19.04], [1.59, 6.42, 20.6], [0.0, 7.34, 22.15], [1.55, 6.4, 25.28], [1.54, 8.21, 26.83], [1.54, 6.41, 28.41], [3.18, 9.18, 6.7], [3.18, 11.02, 8.25], [3.18, 9.18, 9.81], [1.59, 8.26, 12.84], [1.59, 10.09, 14.39], [1.59, 8.26, 15.95], [1.59, 10.09, 19.04], [3.18, 9.17, 20.6], [1.59, 10.09, 22.15], [3.13, 9.12, 25.26], [3.15, 10.99, 26.77], [3.12, 9.17, 28.36], [1.59, 11.93, 6.7], [1.59, 13.77, 8.25], [1.59, 11.93, 9.81], [3.18, 11.01, 12.84], [3.18, 12.84, 14.39], [0.0, 11.01, 15.95], [0.0, 12.84, 19.04], [1.59, 11.92, 20.6], [0.0, 12.84, 22.15], [1.57, 11.88, 25.21], [1.58, 13.75, 26.74], [1.57, 11.94, 28.32], [3.18, 14.69, 6.7], [3.18, 16.52, 8.25], [3.18, 14.69, 9.81], [1.59, 13.76, 12.84], [1.59, 15.59, 14.39], [1.59, 13.76, 15.95], [1.59, 15.59, 19.04], [3.18, 14.68, 20.6], [1.59, 15.59, 22.15], [-0.0, 14.62, 25.15], [0.01, 16.47, 26.65], [-0.0, 14.69, 28.28], [1.59, 17.44, 6.7], [1.59, 19.27, 8.25], [1.59, 17.44, 9.81], [3.18, 16.51, 12.84], [3.18, 18.35, 14.39], [0.0, 16.51, 15.95], [0.0, 18.35, 19.04], [1.59, 17.43, 20.6], [0.0, 18.35, 22.15], [1.6, 17.42, 25.11], [1.59, 19.28, 26.68], [1.61, 17.41, 28.17], [3.18, 20.19, 6.7], [3.18, 0.01, 8.25], [3.18, 20.19, 9.81], [1.59, 19.26, 12.84], [1.59, 21.1, 14.39], [1.59, 19.26, 15.95], [1.59, 21.1, 19.04], [3.18, 20.18, 20.6], [1.59, 21.1, 22.15], [3.17, 20.21, 25.14], [3.16, 22.0, 26.76], [3.17, 20.13, 28.27], [1.27, 13.65, 54.72], [1.28, 8.43, 53.89], [1.28, 11.54, 53.89], [2.86, 13.65, 53.36], [2.87, 11.77, 52.63], [2.87, 15.54, 52.63], [2.87, 9.98, 51.81], [1.28, 15.2, 51.36], [1.28, 12.11, 51.35], [2.87, 13.65, 50.19], [1.28, 9.98, 50.15], [2.87, 8.47, 48.98], [2.87, 11.5, 48.98], [1.28, 13.65, 48.53], [1.28, 11.82, 47.72], [1.28, 15.49, 47.71], [1.28, 9.98, 46.9], [2.87, 15.17, 46.45], [2.87, 12.14, 46.45], [1.28, 13.65, 45.27], [2.87, 9.98, 45.25], [1.28, 8.47, 44.07], [1.28, 11.5, 44.07], [2.87, 13.65, 43.62], [2.87, 11.82, 42.81], [2.87, 15.49, 42.81], [2.87, 9.98, 41.99], [1.28, 15.17, 41.54], [1.28, 12.14, 41.54], [2.87, 13.65, 40.36], [1.28, 9.98, 40.34], [2.87, 8.47, 39.16], [2.87, 11.5, 39.16], [1.28, 13.65, 38.72], [1.28, 11.82, 37.9], [1.28, 15.49, 37.9], [1.28, 9.98, 37.08], [2.87, 15.17, 36.63], [2.87, 12.14, 36.63], [1.27, 13.64, 35.48], [2.87, 9.97, 35.42], [1.3, 8.45, 34.26], [1.29, 11.5, 34.28], [2.86, 13.64, 33.84], [2.88, 11.85, 33.01], [2.84, 15.43, 33.05], [2.91, 9.99, 32.26], [1.25, 15.19, 31.8], [1.29, 12.11, 31.78], [1.33, 10.01, 30.83], [1.27, 6.32, 54.72], [1.28, 1.09, 53.89], [1.28, 4.2, 53.89], [2.86, 6.31, 53.36], [2.87, 4.43, 52.63], [2.87, 8.2, 52.63], [2.87, 2.65, 51.81], [1.28, 7.86, 51.36], [1.28, 4.77, 51.35], [2.87, 6.31, 50.19], [1.28, 2.65, 50.15], [2.87, 1.13, 48.98], [2.87, 4.16, 48.98], [1.28, 6.31, 48.53], [1.28, 4.48, 47.72], [1.28, 8.15, 47.71], [1.28, 2.65, 46.9], [2.87, 7.83, 46.45], [2.87, 4.8, 46.45], [1.28, 6.31, 45.27], [2.87, 2.65, 45.25], [1.28, 1.13, 44.07], [1.28, 4.16, 44.07], [2.87, 6.31, 43.62], [2.87, 4.48, 42.81], [2.87, 8.15, 42.81], [2.87, 2.65, 41.99], [1.28, 7.83, 41.54], [1.28, 4.8, 41.54], [2.87, 6.31, 40.36], [1.28, 2.65, 40.34], [2.87, 1.13, 39.16], [2.87, 4.16, 39.16], [1.28, 6.31, 38.72], [1.28, 4.48, 37.9], [1.28, 8.15, 37.9], [1.28, 2.65, 37.08], [2.87, 7.83, 36.63], [2.87, 4.8, 36.63], [1.29, 6.31, 35.45], [2.87, 2.65, 35.42], [1.29, 1.13, 34.27], [1.3, 4.18, 34.25], [2.88, 6.31, 33.79], [2.89, 4.52, 32.98], [2.89, 8.11, 32.99], [2.91, 2.65, 32.24], [1.3, 7.88, 31.74], [1.3, 4.76, 31.74], [1.33, 2.63, 30.81], [1.27, 20.99, 54.72], [1.28, 15.76, 53.89], [1.28, 18.88, 53.89], [2.86, 20.99, 53.36], [2.87, 19.11, 52.63], [2.87, 0.86, 52.63], [2.87, 17.32, 51.81], [1.28, 0.52, 51.36], [1.28, 19.45, 51.35], [2.87, 20.99, 50.19], [1.28, 17.32, 50.15], [2.87, 15.81, 48.98], [2.87, 18.84, 48.98], [1.28, 20.99, 48.53], [1.28, 19.16, 47.72], [1.28, 0.81, 47.71], [1.28, 17.32, 46.9], [2.87, 0.49, 46.45], [2.87, 19.48, 46.45], [1.28, 20.99, 45.27], [2.87, 17.32, 45.25], [1.28, 15.81, 44.07], [1.28, 18.84, 44.07], [2.87, 20.99, 43.62], [2.87, 19.16, 42.81], [2.87, 0.81, 42.81], [2.87, 17.32, 41.99], [1.28, 0.49, 41.54], [1.28, 19.48, 41.54], [2.87, 20.99, 40.36], [1.28, 17.32, 40.34], [2.87, 15.81, 39.16], [2.87, 18.84, 39.16], [1.28, 20.99, 38.72], [1.28, 19.16, 37.9], [1.28, 0.81, 37.9], [1.28, 17.32, 37.08], [2.87, 0.49, 36.63], [2.87, 19.48, 36.63], [1.27, 21.0, 35.47], [2.86, 17.32, 35.43], [1.25, 15.78, 34.31], [1.25, 18.87, 34.3], [2.86, 21.01, 33.82], [2.84, 19.21, 33.04], [2.88, 0.78, 33.0], [2.78, 17.32, 32.34], [1.29, 0.52, 31.77], [1.25, 19.44, 31.79], [1.19, 17.31, 30.94]], "largest_force_eV_per_A": 0.01}, "notes_on_the_results": {"warnings": ["Alone, the slab of CaPtO₃ has states deep in its gap, as a face that isn't fully reconstructed does. Its bare levels, the dipole and the work may therefore be far from a real surface's, and so may the line-up where the crystals hardly bond.", "The joined cell has next to no gap in r²SCAN, so the offsets depend on how the states there are filled."]}, "run_times": ["structure search with the learned potential PET-MAD and D3 (246 atoms): 594 s on 16 vCPUs (AMD EPYC).", "r²SCAN+rVV10 potentials and edges of a bulk crystal in our DFT code, 2 runs (3 to 10 atoms): 5 to 9 s each on 16 vCPUs (AMD EPYC).", "HSE06 band edges of a bulk crystal in our DFT code, 2 runs (3 to 10 atoms): 6 to 17 s each on 16 vCPUs (AMD EPYC).", "r²SCAN+rVV10 relaxation of a slab in our DFT code, 3 runs (246 atoms): 1,587 to 2,515 s each on 60 vCPUs (AMD EPYC, Intel Xeon).", "r²SCAN+rVV10 single point of a slab in our DFT code, 3 runs (246 atoms): 536 to 1,126 s each on 60 vCPUs (AMD EPYC, Intel Xeon).", "r²SCAN+rVV10 relaxation of a slab in our DFT code, 4 runs (96 to 150 atoms): 103 to 791 s each on 16 vCPUs (Intel Xeon).", "r²SCAN+rVV10 single point of a slab in our DFT code, 4 runs (96 to 150 atoms): 62 to 348 s each on 16 vCPUs (AMD EPYC, Intel Xeon)."]}